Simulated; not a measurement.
{"subject": "Diffusion of B in place of Si, with one Si vacancy, along the (113) twin boundary of TiSi2 (C54)", "series": ["Vacancies, alone or with a guest, diffusing along the (113) twin boundary of TiSi2 (C54), in which the moving element changes", "Diffusion of B in place of Si, with one Si vacancy, along grain boundaries of TiSi2 (C54), in which the boundary changes"], "method": "Plane-wave PAW r²SCAN, at a cutoff of 360 eV, with no spin–orbit coupling, zero-point energy, tunnelling or entropy. The periodic cell has 144 sites and one defect, 8.3 Å from its images. Its size is fixed, as are the atoms at its second boundary, 14.3 Å away. The perfect crystal's cell has 96 sites, and meshes that are about as dense. A learned potential proposed the defect's forms and the hops between them, some of several atoms at once, within about 4.5 Å of the boundary. An optimiser of ours then relaxed on r²SCAN's forces the forms that might be lowest, and the forms and saddles of the lowest routes, aiming at 0.03 eV/Å, on 5 k-points and with a Gaussian smearing of 0.25 eV. Those runs had no spin. It passed by those of the host's hops that the potential, corrected by the case's DFT results, put about 0.3 eV or more under their route's top. Hops in which atoms pass from site to site in a ring round the cell, or that take an antisite about half its width from the rest of the defect, were left out. Each relaxed hop was traced from end to end, in steps that move no atom by more than about 1 Å, so a short one may have no points but its ends and its top. No frequencies were calculated. Each energy is a single point on 28 k-points, with a search for lower electronic states, extrapolated from a smearing of 0.15 eV. There the program solves a few k-points and interpolates to the rest, and the search's trials take a coarser mesh. The other methods are such single points on r²SCAN's deciding structures, on 28 k-points, scaled to their own volume of TiSi2: PBEsol (330 eV, lengths × 0.996) and RPBE (330 eV, lengths × 1.0114). Lengths, charges and moments are r²SCAN's. A route is a chain of hops that carries B on without end, at least partly along the named direction, and its migration barrier is its highest point over that defect's lowest form. A guest and its vacancy or extra atom travel together, within about half the cell's width, so routes on which they part are left out. Of the host's atoms only Si was sent from site to site, so forms and routes with antisites weren't sought, though any that turned up count. They could raise or lower the barrier. Each migration barrier counts from the lowest state in its own cell, so where the boundary binds the mover it can have a higher one than the crystal and still carry more.", "known_errors": "In random cases without a gap, a second search, twice as hard and on another potential, changed the easiest direction's value by 0.03 eV on average (2% of the mean value), and by over 0.1 eV in 4 of 32, and the other direction's by 0.02 eV on average (1% of the mean value), and by over 0.1 eV in 3 of 32. In tests, mostly of metals' grain boundaries, a new search in a cell of about twice the area changed the easiest direction's value by 0.15 eV on average (8% of the mean value), and by over 0.1 eV in 7 of 12, and the other direction's by 0.13 eV on average (6% of the mean value), and by over 0.1 eV in 3 of 11. One ordered boundary or interface at 0 K isn't a real one, which is more disordered and has many routes. ", "lab_check": "Too few measurements could be compared to pass or fail our migration barriers in conducting compounds. The mean error of r²SCAN was 1.56 eV for 3 loosely measured activation energies of guests in films of TiN (205% of their size, with all of ours too high). Such measurements disagree widely, and a film may have open gaps between its grains.", "clean_boundary": {"method": "r²SCAN", "crystal": "C54", "disorientation_deg": 68.98, "energy_J_m2": 1.369, "excess_volume_A": 0.21, "roomiest_hole_radius_A": 2.13, "roomiest_hole_radius_in_the_bulk_A": 1.74, "repeat_in_coincidence_cells": 1, "found_by": "A search of 7,218 trials on interatomic potentials, ranked by the learned PET-MAD, varied the grains' slide, the boundary's number of atoms and its repeat, at the crystal's composition. r²SCAN relaxed the lowest candidates, and this is the lowest of those that ended soundly, or the simplest that ties with it. Another form lies within 3% of its energy."}, "in_the_perfect_crystal": [{"defect": "B in place of Si, with one Si vacancy", "searched": {"PET-MAD": {"starts": 48, "forms": 48, "paths": 1160}, "r²SCAN": {"forms": 5, "paths": 4, "further_tops_looked_at": 50}}, "forms": [{"form": "A", "B": {"neighbours_A": {"Si": [2.06, 2.06]}, "next_atom_beyond_those_A": 2.42, "Voronoi_volume_A3": 14.7, "from_the_nearest_Si_site_A": 1.52, "Bader_charge_e": -1.66}, "emptiest_Si_site_before_it_was_emptied": {"neighbours_A": {"Si": [2.52, 2.52, 2.67, 2.79, 2.79, 3.19, 3.19, 3.19, 3.19], "Ti": [2.55, 2.55, 2.74, 2.74, 2.78]}, "next_atom_beyond_those_A": 4.18, "Voronoi_volume_A3": 13.9}, "nearest_atom_to_that_site_now_A": 1.52, "B_to_that_A": 1.52, "over_the_lowest_form_eV": {"r²SCAN": 0.0}}, {"form": "B", "B": {"neighbours_A": {"Si": [2.01, 2.04, 2.14]}, "next_atom_beyond_those_A": 2.41, "Voronoi_volume_A3": 12.6, "from_the_nearest_Si_site_A": 1.32, "Bader_charge_e": -1.88}, "emptiest_Si_site_before_it_was_emptied": {"neighbours_A": {"Si": [2.52, 2.52, 2.67, 2.79, 2.79, 3.19, 3.19, 3.19, 3.19], "Ti": [2.55, 2.55, 2.74, 2.74, 2.78]}, "next_atom_beyond_those_A": 4.18, "Voronoi_volume_A3": 13.9}, "nearest_atom_to_that_site_now_A": 2.51, "B_to_that_A": 3.75, "over_the_lowest_form_eV": {"r²SCAN": 0.11}}, {"form": "C", "B": {"neighbours_A": {"Si": [1.99, 2.02]}, "next_atom_beyond_those_A": 2.35, "Voronoi_volume_A3": 14.3, "from_the_nearest_Si_site_A": 1.22, "Bader_charge_e": -1.77}, "emptiest_Si_site_before_it_was_emptied": {"neighbours_A": {"Si": [2.52, 2.52, 2.67, 2.79, 2.79, 3.19, 3.19, 3.19, 3.19], "Ti": [2.55, 2.55, 2.74, 2.74, 2.78]}, "next_atom_beyond_those_A": 4.18, "Voronoi_volume_A3": 13.9}, "nearest_atom_to_that_site_now_A": 2.15, "B_to_that_A": 2.15, "over_the_lowest_form_eV": {"r²SCAN": 0.32}}], "main_hops": [{"hop": 1, "between_forms": ["B", "C"], "atoms_that_move_A": [["Si", 2.71], ["B", 2.24]], "B_at_the_top": {"neighbours_A": {"Si": [2.02, 2.03, 2.16]}, "next_atom_beyond_those_A": 2.38, "Voronoi_volume_A3": 12.5, "Bader_charge_e": -1.82}, "top_over_its_two_ends_eV": {"r²SCAN": [0.87, 0.65]}, "top_over_the_lowest_form_eV": {"r²SCAN": 0.97}}], "lowest_route_in_any_direction": {"hops_in_a_repeat": 6, "repeat_A": 4.75, "highest_hop": 1, "migration_barrier_eV": {"r²SCAN": 0.97, "PBEsol": 0.96, "RPBE": 0.87}}}], "at_the_boundary": [{"defect": "B in place of Si, with one Si vacancy", "searched": {"PET-MAD": {"starts": 292, "forms": 358, "paths": 1027}, "r²SCAN": {"forms": 73, "paths": 41, "further_tops_looked_at": 72}}, "forms": [{"form": "A", "B": {"height_A": 1.1, "neighbours_A": {"Si": [2.04, 2.05, 2.19], "Ti": [2.41, 2.41, 2.47]}, "next_atom_beyond_those_A": 2.6, "Voronoi_volume_A3": 11.4, "from_the_nearest_Si_site_A": 1.68, "Bader_charge_e": -1.88}, "emptiest_Si_site_before_it_was_emptied": {"height_A": 0.5, "neighbours_A": {"Ti": [2.44, 2.47, 2.63, 2.68], "Si": [2.5, 2.55, 2.65, 2.7]}, "next_atom_beyond_those_A": 3.1, "Voronoi_volume_A3": 14.4}, "nearest_atom_to_that_site_now_A": 2.16, "B_to_that_A": 4.22, "host_atoms_well_off_their_sites": 2, "over_the_lowest_form_eV": {"r²SCAN": 0.0}}, {"form": "B", "B": {"height_A": 1.12, "neighbours_A": {"Si": [2.03, 2.07, 2.17]}, "next_atom_beyond_those_A": 2.4, "Voronoi_volume_A3": 11.3, "from_the_nearest_Si_site_A": 1.66, "Bader_charge_e": -1.83}, "emptiest_Si_site_before_it_was_emptied": {"height_A": 1.64, "neighbours_A": {"Si": [2.27, 2.42, 2.54, 2.7, 2.78, 2.91], "Ti": [2.45, 2.59, 2.73]}, "next_atom_beyond_those_A": 2.96, "Voronoi_volume_A3": 13.6}, "nearest_atom_to_that_site_now_A": 1.84, "B_to_that_A": 1.84, "host_atoms_well_off_their_sites": 1, "over_the_lowest_form_eV": {"r²SCAN": 0.02}}, {"form": "C", "B": {"height_A": 1.21, "neighbours_A": {"Si": [1.99, 2.0, 2.03]}, "next_atom_beyond_those_A": 2.38, "Voronoi_volume_A3": 10.1, "from_the_nearest_Si_site_A": 1.53, "Bader_charge_e": -2.26}, "emptiest_Si_site_before_it_was_emptied": {"height_A": 2.13, "neighbours_A": {"Si": [2.53, 2.53, 2.55, 2.69, 2.81, 2.96, 3.14, 3.25, 3.26], "Ti": [2.57, 2.63, 2.67, 2.8, 2.82]}, "next_atom_beyond_those_A": 4.14, "Voronoi_volume_A3": 13.8}, "nearest_atom_to_that_site_now_A": 1.77, "B_to_that_A": 4.17, "host_atoms_well_off_their_sites": 3, "over_the_lowest_form_eV": {"r²SCAN": 0.36}}, {"form": "D", "B": {"height_A": 0.02, "neighbours_A": {"Si": [2.05, 2.11, 2.19], "Ti": [2.31, 2.43, 2.5, 2.53, 2.57]}, "next_atom_beyond_those_A": 3.51, "Voronoi_volume_A3": 10.9, "from_the_nearest_Si_site_A": 1.38, "Bader_charge_e": -1.76}, "emptiest_Si_site_before_it_was_emptied": {"height_A": 2.13, "neighbours_A": {"Si": [2.53, 2.53, 2.55, 2.69, 2.81, 2.96, 3.14, 3.25, 3.26], "Ti": [2.57, 2.63, 2.67, 2.8, 2.82]}, "next_atom_beyond_those_A": 4.14, "Voronoi_volume_A3": 13.8}, "nearest_atom_to_that_site_now_A": 1.58, "B_to_that_A": 3.39, "host_atoms_well_off_their_sites": 3, "over_the_lowest_form_eV": {"r²SCAN": 0.38}}], "main_hops": [{"hop": 1, "between_forms": ["one that isn't listed", "one that isn't listed"], "atoms_that_move_A": [["Si", 1.8], ["Si", 1.16], ["Si", 1.03], ["Si", 1.0]], "Si_at_the_top": {"height_A": 0.12, "neighbours_A": {"Si": [2.23, 2.36], "Ti": [2.44]}, "next_atom_beyond_those_A": 2.74, "Voronoi_volume_A3": 15.4, "Bader_charge_e": -0.62}, "top_over_the_lowest_form_eV": {"r²SCAN": 1.42}}, {"hop": 2, "between_forms": ["one that isn't listed", "one that isn't listed"], "atoms_that_move_A": [["B", 2.05]], "B_at_the_top": {"height_A": 0.68, "neighbours_A": {"Si": [2.0, 2.03, 2.13, 2.57], "Ti": [2.18, 2.36]}, "next_atom_beyond_those_A": 3.18, "Voronoi_volume_A3": 11.6, "Bader_charge_e": -1.71}, "top_over_the_lowest_form_eV": {"r²SCAN": 1.5}}, {"hop": 3, "between_forms": ["C", "D"], "atoms_that_move_A": [["B", 2.29]], "B_at_the_top": {"height_A": 0.44, "neighbours_A": {"Si": [1.94, 2.31, 2.48], "Ti": [2.08, 2.25, 2.28]}, "next_atom_beyond_those_A": 2.88, "Voronoi_volume_A3": 11.1, "Bader_charge_e": -1.54}, "top_over_its_two_ends_eV": {"r²SCAN": [1.15, 1.13]}, "top_over_the_lowest_form_eV": {"r²SCAN": 1.51}}], "lowest_route_along_[1-10]": {"highest_hop": 3, "migration_barrier_eV": {"r²SCAN": 1.51, "PBEsol": 1.67, "RPBE": 1.45}}, "lowest_route_along_the_normal_to_[1-10]": {"highest_hop": 3, "migration_barrier_eV": {"r²SCAN": 1.51, "PBEsol": 1.67, "RPBE": 1.45}}}], "result": {"in the perfect crystal": {"migration_barrier_eV": {"r²SCAN": 0.97, "PBEsol": 0.96, "RPBE": 0.87}}, "along [1-10]": {"migration_barrier_eV": {"r²SCAN": 1.51, "PBEsol": 1.67, "RPBE": 1.45}}, "along the normal to [1-10]": {"migration_barrier_eV": {"r²SCAN": 1.51, "PBEsol": 1.67, "RPBE": 1.45}}, "segregation_energy_eV_negative_if_bound": {"r²SCAN": -2.93, "PBEsol": -3.15, "RPBE": -2.79}, "easiest_top_over_the_lowest_state_in_the_perfect_crystal_eV": {"r²SCAN": -1.41, "PBEsol": -1.49, "RPBE": -1.34}, "easiest_direction_less_the_perfect_crystal_eV": {"r²SCAN": 0.54, "PBEsol": 0.7, "RPBE": 0.58}, "agreement": "The methods agree on the sign. In r²SCAN, PBEsol and RPBE the migration barrier is higher along the boundary. They span 0.16 eV, or 23% of the largest.", "with_the_segregation_energy_counted": {"about": "That difference plus the segregation energy is the change in the activation energy of the flux that this defect carries, while it's dilute and in equilibrium with the perfect crystal. A strongly bound one soon fills its sites, and then gains less. Another defect may carry more.", "easiest_direction_less_the_perfect_crystal_eV": {"r²SCAN": -2.39, "PBEsol": -2.45, "RPBE": -2.21}, "agreement": "The methods agree on the sign. In r²SCAN, PBEsol and RPBE that flux has a lower activation energy along the boundary. They span 0.24 eV, or 10% of the largest."}, "log10_rates": {"about": "The common logarithm of (kT/h) exp(−E/kT), per second, with that migration barrier as E. The prefactor is assumed, and entropies and correlation are left out, so it may be off by a few powers of ten. It's for a defect that is already there.", "at_100_C": {"easiest direction": {"r²SCAN": -7.5, "PBEsol": -9.7, "RPBE": -6.7, "spread": 3.0}, "perfect crystal": {"r²SCAN": -0.2, "PBEsol": -0.1, "RPBE": 1.1, "spread": 1.3}}, "at_400_C": {"easiest direction": {"r²SCAN": 1.8, "PBEsol": 0.6, "RPBE": 2.3, "spread": 1.7}, "perfect crystal": {"r²SCAN": 5.9, "PBEsol": 6.0, "RPBE": 6.6, "spread": 0.7}}}}, "structures": {"of": "B in place of Si, with one Si vacancy, at the boundary, relaxed in r²SCAN", "cell_A": [[9.5151, 0.0, 0.0], [3.6002, 7.5218, 0.0], [0.0, 0.0, 28.5201]], "boundary_at_z_A": 14.26, "symbols": "Ti Ti Ti Ti Ti Ti Ti Ti Si Si Si Si Si Si Si Si Si Si Si Si Ti Ti Ti Ti Ti Ti Ti Ti Ti Ti Ti Ti Ti Ti Ti Ti Ti Ti Ti Ti Ti Ti Ti Ti Ti Ti Ti Ti Ti Ti Ti Ti Ti Ti Ti Ti Ti Ti Ti Ti Si Si Si Si Si Si Si Si Si Si Si Si Si Si Si Si Si Si Si Si Si Si Si Si Si Si Si Si Si Si Si Si Si Si Si Si Si Si Si Si Si Si Si Si Si Si Si Si Si Si Si Si Si Si Si Si Si Si Si Si Si Si Si Si Si Si Si Si Si Si Si Si Si Si Si Si Si Si Si Si Si Si B", "lowest_form_A": [[-0.02, 3.61, 1.32], [1.09, 0.76, 1.96], [3.6, 1.86, 27.32], [2.4, 4.92, 28.02], [4.74, 3.61, 1.32], [5.85, 0.76, 1.96], [8.36, 1.86, 27.32], [7.16, 4.92, 28.02], [0.09, 6.03, 0.62], [2.33, 2.71, 0.8], [2.41, 7.12, 0.99], [1.09, 3.11, 26.73], [-0.12, 5.99, 26.88], [1.19, 0.91, 28.02], [4.85, 6.03, 0.62], [7.09, 2.71, 0.8], [7.17, 7.12, 0.99], [5.85, 3.11, 26.73], [4.64, 5.99, 26.88], [5.94, 0.91, 28.02], [2.36, 7.06, 3.68], [3.5, 4.18, 4.34], [1.14, 2.97, 6.09], [2.3, 0.09, 6.69], [3.52, 6.39, 8.44], [-0.06, 3.5, 9.02], [2.35, 2.29, 10.88], [2.34, 6.95, 11.4], [-0.12, 5.65, 13.05], [1.23, 2.79, 13.73], [3.65, 3.94, 15.54], [2.68, 6.7, 16.25], [1.28, 0.45, 17.86], [0.11, 3.37, 18.52], [2.46, 4.55, 20.28], [1.29, 7.47, 20.87], [0.04, 1.15, 22.62], [3.63, 4.06, 23.24], [1.25, 5.25, 24.96], [1.22, 0.69, 25.57], [7.12, 7.06, 3.68], [8.26, 4.18, 4.33], [5.9, 2.97, 6.09], [7.05, 0.08, 6.68], [8.27, 6.4, 8.42], [4.69, 3.5, 9.02], [7.08, 2.31, 10.83], [7.06, 6.87, 11.39], [4.57, 5.66, 13.15], [5.79, 2.73, 13.74], [8.41, 3.7, 15.48], [7.29, 6.78, 16.11], [6.01, 0.48, 17.82], [4.85, 3.35, 18.55], [7.22, 4.56, 20.26], [6.05, 7.46, 20.86], [4.8, 1.15, 22.62], [8.39, 4.06, 23.24], [6.0, 5.25, 24.96], [5.97, 0.69, 25.57], [2.34, 4.87, 2.14], [3.51, 1.91, 2.78], [0.02, 5.93, 3.02], [1.15, 3.08, 3.54], [1.1, 0.73, 4.51], [1.14, 5.34, 5.15], [3.54, 1.82, 5.3], [3.56, 6.45, 5.88], [3.48, 4.13, 6.88], [-0.11, 1.24, 7.49], [1.17, 5.25, 7.65], [2.35, 2.34, 8.27], [2.26, 0.03, 9.26], [2.3, 4.62, 9.83], [-0.0, 1.15, 10.04], [-0.03, 5.74, 10.54], [-0.08, 3.46, 11.57], [1.1, 0.54, 12.32], [2.24, 4.61, 12.3], [2.17, 6.82, 13.84], [3.44, 1.64, 14.61], [1.25, 4.92, 15.06], [1.36, 0.32, 14.98], [1.27, 2.62, 16.31], [0.05, 5.62, 16.96], [3.6, 1.65, 17.08], [2.45, 4.44, 17.74], [2.5, 6.78, 18.74], [2.5, 2.17, 19.32], [0.07, 5.72, 19.48], [0.05, 1.08, 20.06], [0.1, 3.4, 21.07], [3.69, 6.31, 21.66], [2.4, 2.3, 21.84], [1.23, 5.2, 22.41], [1.29, 7.52, 23.42], [1.27, 2.89, 24.04], [3.59, 6.43, 24.18], [3.57, 1.8, 24.76], [3.62, 4.06, 25.81], [2.41, 7.06, 26.35], [7.09, 4.87, 2.14], [8.27, 1.91, 2.78], [4.78, 5.93, 3.03], [5.91, 3.08, 3.53], [5.86, 0.73, 4.51], [5.89, 5.34, 5.15], [8.3, 1.82, 5.3], [8.31, 6.45, 5.87], [8.24, 4.13, 6.88], [4.65, 1.24, 7.48], [5.93, 5.24, 7.66], [7.1, 2.35, 8.25], [7.03, 0.04, 9.23], [7.04, 4.66, 9.85], [4.64, 1.14, 10.02], [4.72, 5.74, 10.61], [4.73, 3.44, 11.52], [5.85, 0.47, 12.04], [8.35, 1.87, 13.05], [7.08, 4.55, 12.47], [7.32, 1.22, 15.27], [6.23, 4.93, 14.88], [5.3, 0.23, 14.35], [5.93, 2.86, 16.36], [4.96, 5.61, 16.96], [8.5, 1.55, 17.25], [7.26, 4.46, 17.69], [7.26, 6.82, 18.68], [7.23, 2.19, 19.3], [4.82, 5.71, 19.47], [4.81, 1.08, 20.04], [4.86, 3.4, 21.08], [8.44, 6.31, 21.65], [7.16, 2.31, 21.84], [5.99, 5.2, 22.41], [6.05, 7.52, 23.42], [6.03, 2.9, 24.04], [8.35, 6.43, 24.18], [8.33, 1.8, 24.76], [8.38, 4.06, 25.82], [7.16, 7.06, 26.36], [3.52, 3.27, 13.16]], "top_of_the_easiest_route_A": [[-0.02, 3.61, 1.32], [1.09, 0.76, 1.96], [3.6, 1.86, 27.32], [2.4, 4.92, 28.02], [4.74, 3.61, 1.32], [5.85, 0.76, 1.96], [8.36, 1.86, 27.32], [7.16, 4.92, 28.02], [0.09, 6.03, 0.62], [2.33, 2.71, 0.8], [2.41, 7.12, 0.99], [1.09, 3.11, 26.73], [-0.12, 5.99, 26.88], [1.19, 0.91, 28.02], [4.85, 6.03, 0.62], [7.09, 2.71, 0.8], [7.17, 7.12, 0.99], [5.85, 3.11, 26.73], [4.64, 5.99, 26.88], [5.94, 0.91, 28.02], [2.36, 7.08, 3.68], [3.5, 4.2, 4.34], [1.13, 3.02, 6.08], [2.29, 0.13, 6.68], [3.51, 6.47, 8.43], [-0.09, 3.58, 9.04], [2.3, 2.36, 10.81], [2.28, 7.06, 11.37], [-0.06, 5.81, 13.3], [1.21, 2.81, 13.65], [3.8, 3.58, 15.65], [2.49, 6.62, 16.22], [1.28, 0.36, 17.89], [0.15, 3.28, 18.53], [2.48, 4.5, 20.3], [1.31, 7.4, 20.87], [0.06, 1.11, 22.63], [3.64, 4.02, 23.24], [1.25, 5.23, 24.97], [1.22, 0.68, 25.58], [7.12, 7.08, 3.68], [8.26, 4.21, 4.34], [5.88, 3.01, 6.08], [7.04, 0.14, 6.68], [8.26, 6.46, 8.45], [4.68, 3.56, 9.03], [7.05, 2.37, 10.82], [7.06, 6.99, 11.41], [4.54, 5.7, 13.16], [5.88, 2.81, 13.74], [8.43, 3.65, 15.47], [7.39, 6.63, 16.25], [6.07, 0.36, 17.89], [4.92, 3.28, 18.5], [7.24, 4.49, 20.29], [6.06, 7.41, 20.87], [4.81, 1.11, 22.63], [8.4, 4.02, 23.24], [6.01, 5.23, 24.97], [5.98, 0.68, 25.58], [2.34, 4.87, 2.14], [3.51, 1.92, 2.78], [0.01, 5.94, 3.02], [1.14, 3.1, 3.53], [1.1, 0.76, 4.51], [1.13, 5.38, 5.15], [3.53, 1.85, 5.3], [3.54, 6.5, 5.88], [3.48, 4.18, 6.88], [-0.12, 1.3, 7.48], [1.13, 5.31, 7.64], [2.33, 2.39, 8.24], [2.25, 0.1, 9.25], [2.29, 4.69, 9.75], [-0.05, 1.23, 10.01], [-0.06, 5.85, 10.64], [-0.14, 3.52, 11.6], [1.05, 0.59, 12.2], [2.15, 4.7, 12.17], [2.29, 7.14, 13.83], [3.56, 1.88, 13.08], [1.41, 4.42, 15.47], [0.12, 1.18, 15.31], [2.5, 1.21, 15.34], [0.07, 5.52, 17.02], [3.7, 1.46, 17.31], [2.53, 4.35, 17.75], [2.54, 6.7, 18.73], [2.47, 2.13, 19.3], [0.09, 5.62, 19.52], [0.06, 1.02, 20.06], [0.12, 3.35, 21.08], [3.71, 6.26, 21.67], [2.42, 2.25, 21.85], [1.24, 5.16, 22.42], [1.3, 7.48, 23.43], [1.28, 2.87, 24.05], [3.6, 6.4, 24.19], [3.58, 1.77, 24.77], [3.63, 4.04, 25.82], [2.41, 7.05, 26.36], [7.09, 4.87, 2.14], [8.27, 1.92, 2.78], [4.77, 5.94, 3.03], [5.9, 3.1, 3.53], [5.85, 0.75, 4.51], [5.89, 5.38, 5.16], [8.29, 1.86, 5.3], [8.3, 6.5, 5.88], [8.23, 4.18, 6.88], [4.64, 1.28, 7.48], [5.92, 5.3, 7.66], [7.09, 2.41, 8.25], [7.0, 0.11, 9.23], [7.0, 4.73, 9.87], [4.7, 1.2, 10.03], [4.68, 5.84, 10.61], [4.68, 3.53, 11.56], [5.79, 0.63, 12.25], [7.17, 4.61, 12.46], [8.25, 1.96, 13.12], [6.96, 6.92, 13.85], [5.98, 0.35, 15.14], [6.16, 4.86, 15.03], [6.16, 2.52, 16.3], [4.88, 5.56, 16.97], [8.35, 1.56, 17.21], [7.26, 4.35, 17.71], [7.28, 6.69, 18.75], [7.27, 2.12, 19.37], [4.84, 5.64, 19.5], [4.82, 1.02, 20.07], [4.88, 3.34, 21.08], [8.46, 6.26, 21.67], [7.17, 2.25, 21.87], [6.0, 5.16, 22.42], [6.06, 7.48, 23.43], [6.04, 2.87, 24.05], [8.35, 6.4, 24.19], [8.33, 1.78, 24.77], [8.39, 4.05, 25.82], [7.16, 7.05, 26.36], [3.02, 4.18, 13.82]]}, "run_times": ["search for forms and paths on the learned potential PET-MAD (143 atoms): 5,214 s on 16 vCPUs (Intel Xeon).", "r²SCAN relaxations of forms, paths and saddles in the DFT code, 24 runs (143 atoms): 19 to 358 s each on one H100.", "force constants on the learned potential PET-MAD, from which DFT's optimiser starts, 19 runs (143 atoms): 53 to 455 s each on 8 vCPUs (AMD EPYC, Intel Xeon).", "search for forms and paths on the learned potential PET-MAD, 29 runs (95 to 143 atoms): 8 to 1,825 s each on 8 vCPUs (AMD EPYC, Intel Xeon).", "r²SCAN single point, with a search for lower electronic states, in the DFT code, 7 runs (143 atoms): 29 to 37 s each on one H100.", "PBEsol stresses of the perfect crystal, for its lattice, in the DFT code (6 atoms): 76 s on 16 vCPUs (AMD EPYC).", "PBEsol single point, with a search for lower electronic states, in the DFT code, 5 runs (143 to 144 atoms): 19 to 26 s each on one H100.", "RPBE stresses of the perfect crystal, for its lattice, in the DFT code (6 atoms): 59 s on 16 vCPUs (AMD EPYC).", "RPBE single point, with a search for lower electronic states, in the DFT code, 5 runs (143 to 144 atoms): 17 to 22 s each on one H100.", "r²SCAN single point, with a search for lower electronic states, in the DFT code (144 atoms): 26 s on one H200.", "r²SCAN relaxations of forms, paths and saddles in the DFT code, 15 runs (95 atoms): 76 to 884 s each on 8 vCPUs (AMD EPYC, AMD EPYC 9755).", "r²SCAN single point, with a search for lower electronic states, in the DFT code, 5 runs (95 to 96 atoms): 278 to 427 s each on 8 vCPUs (AMD EPYC, AMD EPYC 9755).", "PBEsol single point, with a search for lower electronic states, in the DFT code, 3 runs (95 to 96 atoms): 115 to 189 s each on 8 vCPUs (AMD EPYC, AMD EPYC 9755).", "RPBE single point, with a search for lower electronic states, in the DFT code, 3 runs (95 to 96 atoms): 99 to 184 s each on 8 vCPUs (AMD EPYC, AMD EPYC 9755)."]}